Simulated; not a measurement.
{"material": "F-43m AlAs(110) on Pmc2₁ AlGaN₂(100) [wurtzite (11-20)]", "family": "junctions of semiconductors and insulators", "design": {"substrate": "AlGaN2", "film": "AlAs", "fit": 1}, "method": "One abrupt interface between two stoichiometric slabs in vacuum, at 0 K, with the film strained to the substrate. Indices are on the axes of each space group's standard setting. Each crystal was relaxed beforehand in r²SCAN+rVV10 in VASP. The learned potential PET-MAD ranked its faces and endings, and with D3 chose the arrangement, and but for magnetic metals and some other magnets set the film's thinning and inner displacements and each slab's far face, which DFT holds as they are. r²SCAN+rVV10 in our DFT code (PAW, 480 eV, dipole correction) relaxed up to 6 Å on each side of the interface, and the same atoms of each slab alone, for up to three pairs of endings. The values are those of the pair with the highest work of separation less the cost of its two cuts, which is the potential's less what the bare slabs gain in DFT. Band edges are those of the unstrained bulk crystals in HSE06, plus any spin–orbit shift from r²SCAN in VASP, lined up by the atoms' potentials in each slab's middle, and followed to the interface along any field there.", "check_against_measurements": {"summary": "The valence offsets were compared with published measurements on 103 pairs, whatever face was measured, and the conduction offsets on 40, many of them derived from measured gaps. They were 0.91 and 0.93 eV off (root mean square). Half of the valence offsets were within 0.38 eV, but 19 missed by over 1 eV, and the worst by 3.9 eV. Sorted afterwards, those with a face that is said to be made neutral by a partly filled plane, or with a warning of a field, did no better than predicting no change, and those with a gap of over 6 eV were about 1.2 eV off. The work and the dipole are unchecked. About a fifth of the library was added after this comparison: most of its magnets, ordered alloys and semimetals, every crystal of over 24 atoms, and those with Pr, Nd or a noble gas.", "properties": {"valence offset": {"bar": "missed, with a mean error in a change of 0.92 eV, against a bar of 0.35 and 1.76 for predicting no change", "least_change_taken_as_resolved": "0.95 eV"}, "conduction offset": {"bar": "missed, with a mean error in a change of 0.70 eV, against a bar of 0.35 and 1.42 for predicting no change", "least_change_taken_as_resolved": "0.95 eV"}}}, "known_limit": "Our DFT code often warns that a k-mesh, which is shifted off Γ, lacks the crystal's symmetry. For 107 bulk crystals with that warning, the HSE06 gaps were within 0.1 eV of VASP's. Its effect on the slabs is untested.", "warnings": ["Under this face, AlGaN₂'s ordered cell has planes with unlike shares of Ga and Al, where a random alloy's are alike. So its bare levels and the values belong to this ordering and ending, and needn't be the alloy's.", "AlGaN₂ is a small ordered cell, which stands for a crystal whose mixed atoms are usually disordered. Its gap and band edges may differ from a random one's by a few tenths of an eV.", "Nothing tests how far the two crystals would react in time, or whether this interface could be grown. Other faces, endings or oxygen contents can give very different values."], "substrate": {"formula": "AlGaN2", "space_group": "Pmc2_1", "lattice_lengths_A": [3.141, 5.435, 5.088], "face": "(100)", "cells_in_the_ending": 1, "outer_planes_before_relaxing": "Ga₂N₂, Al₂N₂ at 1.6 Å", "on_the_relaxed_bare_face": "each element's outermost atom lies at a depth of 0.0 Å for N, 0.2 Å for Ga and 1.5 Å for Al", "hse06_gap_eV": 4.39, "r2scan_rvv10_gap_without_spin_orbit_coupling_eV": 3.55, "spin_orbit_coupling_included": true, "bare_ionisation_energy_eV": 6.97, "bare_electron_affinity_eV": 2.58}, "film": {"formula": "AlAs", "space_group": "F-43m", "lattice_lengths_A": [5.667, 5.667, 5.667], "face": "(110)", "cells_in_the_ending": 1, "outer_planes_before_relaxing": "AlAs, AlAs at 2.0 Å", "on_the_relaxed_bare_face": "each element's outermost atom lies at a depth of 0.0 Å for As and 0.7 Å for Al", "note": "The lattice lengths are the unstrained crystal's, and the bare levels the strained film's.", "hse06_gap_eV": 1.98, "r2scan_rvv10_gap_without_spin_orbit_coupling_eV": 1.76, "spin_orbit_coupling_included": true, "bare_ionisation_energy_eV": 5.55, "bare_electron_affinity_eV": 3.57}, "fit": "4 cells of AlAs(110) on 3 of AlGaN₂(100), with [001] along [010], in 83.0 Å² and 216 atoms; the film is strained by −4.1% and −4.8% in the plane and +2.9% along its normal", "values": {"valence_offset_eV": 1.54, "conduction_offset_eV": -0.87, "work_of_separation_J_per_m2": 1.41, "shortest_distance_across_A": 1.84, "interface_dipole_eV": 0.11, "alignment": "straddling (type I), with the lower conduction edge in AlAs and the higher valence edge in AlAs"}, "standard_errors": {}, "definitions": {"valence_offset_eV": "The film's valence edge less the substrate's.", "conduction_offset_eV": "The film's conduction edge less the substrate's.", "work_of_separation_J_per_m2": "The energy to part the interface into two relaxed slabs, with the film still strained.", "shortest_distance_across_A": "The shortest distance between an atom of the substrate and one of the film.", "interface_dipole_eV": "How far joining raises the film's levels against the substrate's, from where a common vacuum level puts them."}, "search": ["the learned potential PET-MAD, with D3's dispersion, relaxed 32 placings of 2 pairs of endings, and has a work of separation of 1.39 J/m² for this one", "AlGaN₂ ends, before relaxing and in one cell of its face, in Ga₂N₂, Al₂N₂ at 1.6 Å", "AlAs ends, before relaxing and in one cell of its face, in AlAs, AlAs at 2.0 Å", "AlGaN₂'s indices are on its ordered cell's axes, and its (100) is the (11-20) face of its parent wurtzite"], "other_endings": ["in the same DFT with AlGaN₂ ending in Al₂N₂, Ga₂N₂ at 1.6 Å, which ranks 0.16 J/m² behind: valence offset +1.69 eV, conduction offset −0.72 eV, dipole +0.55 eV and work of separation 1.26 J/m², with a bare ionisation energy of 6.69 eV for AlGaN₂ and Al–N nearest across (its joined cell's furthest atom, of Al, moved 0.66 Å)"], "bonding": "shortest distance across 1.84 Å (Al–N, the film's atom first); contacts within 1.17 times their covalent radii and 0.7 Å of both atoms' shortest: Al–N 3.6 per nm² at 1.84–1.92 Å, As–N 2.4 per nm² at 1.96–2.00 Å, As–Ga 3.6 per nm² at 2.38–2.46 Å, Al–Ga 2.4 per nm² at 2.39–2.44 Å", "structure": {"cell_A": [[0.0, 5.435, 0.0], [-15.263, 0.0, 0.0], [0.0, 0.0, 50.4]], "symbols": "Al Al N N Ga Ga N N Al Al N N Ga Ga N N Al Al N N Ga Ga N N Al Al N N Ga Ga N N Al Al N N Ga Ga N N Al Al N N Ga Ga N N Al Al N N Ga Ga N N Al Al N N Ga Ga N N Al Al N N Ga Ga N N Al Al N N Ga Ga N N Al Al N N Ga Ga N N Al Al N N Ga Ga N N Al Al N N Ga Ga N N Al Al N N Ga Ga N N Al Al N N Ga Ga N N Al Al N N Ga Ga N N Al Al N N Ga Ga N N Al Al N N Ga Ga N N Al As Al As Al As Al As Al As Al As Al As Al As Al As Al As Al As Al As Al As Al As Al As Al As Al As Al As Al As Al As Al As Al As Al As Al As Al As Al As Al As Al As Al As Al As Al As Al As Al As Al As Al As Al As", "substrate_atoms": 144, "positions_from_the_learned_potential_A": [[-7.73, 3.44, 7.5], [-5.18, 1.99, 7.5], [-9.49, 3.59, 7.29], [-6.94, 1.84, 7.29], [-5.08, 4.53, 8.81], [-7.62, 0.9, 8.81], [-7.04, 4.5, 8.86], [-9.58, 0.94, 8.86], [-7.63, 3.61, 10.45], [-5.09, 1.82, 10.45], [-9.53, 3.59, 10.42], [-6.98, 1.84, 10.42], [-5.08, 4.52, 12.0], [-7.63, 0.91, 12.0], [-7.04, 4.49, 12.0], [-9.59, 0.94, 12.0], [-7.63, 3.62, 13.57], [-5.09, 1.82, 13.57], [-9.52, 3.58, 13.57], [-6.98, 1.85, 13.57], [-5.09, 4.52, 15.14], [-7.63, 0.92, 15.14], [-7.05, 4.49, 15.14], [-9.6, 0.94, 15.14], [-7.63, 3.62, 16.71], [-5.09, 1.82, 16.71], [-9.52, 3.58, 16.71], [-6.98, 1.85, 16.71], [-5.09, 4.52, 18.28], [-7.63, 0.92, 18.28], [-7.05, 4.49, 18.28], [-9.6, 0.94, 18.28], [-7.63, 3.62, 19.84], [-5.09, 1.82, 19.82], [-9.52, 3.59, 19.84], [-6.98, 1.86, 19.85], [-5.08, 4.51, 21.43], [-7.63, 0.91, 21.39], [-7.05, 4.49, 21.42], [-9.59, 0.95, 21.4], [-7.67, 3.63, 22.96], [-5.13, 1.78, 22.93], [-9.56, 3.61, 22.94], [-7.03, 1.86, 22.98], [-5.16, 4.46, 24.6], [-7.61, 0.93, 24.55], [-7.19, 4.49, 24.56], [-9.66, 1.03, 24.53], [-2.64, 3.44, 7.5], [-0.09, 1.99, 7.5], [-4.4, 3.59, 7.29], [-1.85, 1.84, 7.29], [-15.25, 4.53, 8.81], [-2.53, 0.9, 8.81], [-1.95, 4.5, 8.86], [-4.49, 0.94, 8.86], [-2.54, 3.61, 10.45], [-15.26, 1.82, 10.45], [-4.44, 3.59, 10.42], [-1.89, 1.84, 10.42], [-15.26, 4.52, 12.0], [-2.54, 0.91, 12.0], [-1.96, 4.49, 12.0], [-4.5, 0.94, 12.0], [-2.54, 3.62, 13.57], [-0.0, 1.82, 13.57], [-4.43, 3.58, 13.57], [-1.89, 1.85, 13.57], [-0.0, 4.52, 15.14], [-2.55, 0.92, 15.14], [-1.96, 4.49, 15.14], [-4.51, 0.94, 15.14], [-2.54, 3.62, 16.71], [-0.0, 1.82, 16.71], [-4.43, 3.58, 16.71], [-1.89, 1.85, 16.71], [-0.0, 4.52, 18.28], [-2.55, 0.92, 18.28], [-1.96, 4.49, 18.28], [-4.51, 0.94, 18.28], [-2.55, 3.61, 19.86], [-0.01, 1.82, 19.85], [-4.43, 3.58, 19.84], [-1.89, 1.84, 19.88], [-0.02, 4.54, 21.38], [-2.57, 0.9, 21.45], [-1.96, 4.47, 21.48], [-4.51, 0.93, 21.36], [-2.57, 3.55, 23.05], [-15.25, 1.87, 23.0], [-4.44, 3.51, 22.96], [-1.85, 1.8, 23.1], [-15.24, 4.71, 24.36], [-2.74, 0.8, 24.57], [-1.82, 4.45, 24.65], [-4.57, 0.75, 24.3], [-12.81, 3.44, 7.5], [-10.27, 1.99, 7.5], [-14.57, 3.59, 7.29], [-12.03, 1.84, 7.29], [-10.17, 4.53, 8.81], [-12.71, 0.9, 8.81], [-12.12, 4.5, 8.86], [-14.67, 0.94, 8.86], [-12.72, 3.61, 10.45], [-10.17, 1.82, 10.45], [-14.61, 3.59, 10.42], [-12.07, 1.84, 10.42], [-10.17, 4.52, 12.0], [-12.72, 0.91, 12.0], [-12.13, 4.49, 12.0], [-14.68, 0.94, 12.0], [-12.72, 3.62, 13.57], [-10.18, 1.82, 13.57], [-14.61, 3.58, 13.57], [-12.06, 1.85, 13.57], [-10.18, 4.52, 15.14], [-12.72, 0.92, 15.14], [-12.14, 4.49, 15.14], [-14.68, 0.94, 15.14], [-12.72, 3.62, 16.71], [-10.18, 1.82, 16.71], [-14.61, 3.58, 16.71], [-12.06, 1.85, 16.71], [-10.18, 4.52, 18.28], [-12.72, 0.92, 18.28], [-12.14, 4.49, 18.28], [-14.68, 0.94, 18.28], [-12.72, 3.62, 19.83], [-10.17, 1.82, 19.83], [-14.62, 3.58, 19.86], [-12.07, 1.85, 19.85], [-10.18, 4.54, 21.38], [-12.72, 0.9, 21.39], [-12.14, 4.49, 21.4], [-14.68, 0.96, 21.46], [-12.67, 3.6, 22.95], [-10.17, 1.86, 22.91], [-14.57, 3.62, 23.0], [-12.06, 1.83, 22.96], [-10.08, 4.46, 24.61], [-12.52, 0.85, 24.55], [-12.1, 4.42, 24.53], [-14.49, 1.02, 24.6], [-4.86, 2.85, 42.38], [-6.77, 1.65, 43.11], [-6.76, 0.6, 40.9], [-4.86, 4.59, 40.73], [-4.85, 3.28, 38.69], [-6.76, 1.84, 38.75], [-6.76, 0.58, 36.67], [-4.85, 4.59, 36.67], [-4.85, 3.3, 34.6], [-6.76, 1.87, 34.6], [-6.76, 0.58, 32.54], [-4.85, 4.59, 32.54], [-4.87, 3.3, 30.52], [-6.78, 1.89, 30.56], [-6.81, 0.52, 28.6], [-4.88, 4.53, 28.49], [-4.89, 3.03, 26.51], [-6.97, 1.86, 26.64], [-8.67, 2.85, 42.38], [-10.58, 1.65, 43.11], [-10.58, 0.6, 40.9], [-8.67, 4.59, 40.73], [-8.67, 3.28, 38.69], [-10.58, 1.84, 38.75], [-10.58, 0.58, 36.67], [-8.67, 4.59, 36.67], [-8.67, 3.3, 34.6], [-10.58, 1.87, 34.6], [-10.58, 0.58, 32.54], [-8.67, 4.59, 32.54], [-8.71, 3.28, 30.48], [-10.63, 1.86, 30.41], [-10.53, 0.56, 28.32], [-8.69, 4.53, 28.41], [-8.18, 3.81, 26.06], [-10.66, 1.64, 26.06], [-12.49, 2.85, 42.38], [-14.4, 1.65, 43.11], [-14.39, 0.6, 40.9], [-12.49, 4.59, 40.73], [-12.49, 3.28, 38.69], [-14.39, 1.84, 38.75], [-14.39, 0.58, 36.67], [-12.49, 4.59, 36.67], [-12.49, 3.3, 34.6], [-14.39, 1.87, 34.6], [-14.39, 0.58, 32.54], [-12.49, 4.59, 32.54], [-12.49, 3.36, 30.42], [-14.36, 1.86, 30.44], [-14.4, 0.75, 28.28], [-12.51, 4.63, 28.26], [-12.38, 3.47, 26.09], [-14.59, 2.22, 26.16], [-1.04, 2.85, 42.38], [-2.95, 1.65, 43.11], [-2.95, 0.6, 40.9], [-1.04, 4.59, 40.73], [-1.04, 3.28, 38.69], [-2.95, 1.84, 38.75], [-2.95, 0.58, 36.67], [-1.04, 4.59, 36.67], [-1.04, 3.3, 34.6], [-2.95, 1.87, 34.6], [-2.95, 0.58, 32.54], [-1.04, 4.59, 32.54], [-0.98, 3.31, 30.48], [-2.92, 1.92, 30.56], [-2.94, 0.45, 28.69], [-0.94, 4.62, 28.4], [-1.55, 3.57, 26.3], [-2.9, 1.76, 26.75]], "relaxed_positions_A": [[-7.73, 3.44, 7.5], [-5.18, 1.99, 7.5], [-9.49, 3.59, 7.29], [-6.94, 1.84, 7.29], [-5.08, 4.53, 8.81], [-7.62, 0.9, 8.81], [-7.04, 4.5, 8.86], [-9.58, 0.94, 8.86], [-7.63, 3.61, 10.45], [-5.09, 1.82, 10.45], [-9.53, 3.59, 10.42], [-6.98, 1.84, 10.42], [-5.08, 4.52, 12.0], [-7.63, 0.91, 12.0], [-7.04, 4.49, 12.0], [-9.59, 0.94, 12.0], [-7.63, 3.62, 13.57], [-5.09, 1.82, 13.57], [-9.52, 3.58, 13.57], [-6.98, 1.85, 13.57], [-5.09, 4.52, 15.14], [-7.63, 0.92, 15.14], [-7.05, 4.49, 15.14], [-9.6, 0.94, 15.14], [-7.63, 3.62, 16.71], [-5.09, 1.82, 16.71], [-9.52, 3.58, 16.71], [-6.98, 1.85, 16.71], [-5.09, 4.52, 18.28], [-7.63, 0.92, 18.28], [-7.05, 4.49, 18.28], [-9.6, 0.94, 18.28], [-7.62, 3.62, 19.85], [-5.09, 1.82, 19.83], [-9.52, 3.59, 19.83], [-6.98, 1.85, 19.84], [-5.07, 4.51, 21.44], [-7.63, 0.91, 21.41], [-7.04, 4.5, 21.41], [-9.59, 0.95, 21.4], [-7.66, 3.63, 22.98], [-5.12, 1.78, 22.94], [-9.55, 3.61, 22.93], [-7.03, 1.86, 22.98], [-5.15, 4.45, 24.62], [-7.6, 0.94, 24.58], [-7.18, 4.5, 24.57], [-9.65, 1.03, 24.56], [-2.64, 3.44, 7.5], [-0.09, 1.99, 7.5], [-4.4, 3.59, 7.29], [-1.85, 1.84, 7.29], [-15.25, 4.53, 8.81], [-2.53, 0.9, 8.81], [-1.95, 4.5, 8.86], [-4.49, 0.94, 8.86], [-2.54, 3.61, 10.45], [-15.26, 1.82, 10.45], [-4.44, 3.59, 10.42], [-1.89, 1.84, 10.42], [-15.26, 4.52, 12.0], [-2.54, 0.91, 12.0], [-1.96, 4.49, 12.0], [-4.5, 0.94, 12.0], [-2.54, 3.62, 13.57], [-0.0, 1.82, 13.57], [-4.43, 3.58, 13.57], [-1.89, 1.85, 13.57], [-0.0, 4.52, 15.14], [-2.55, 0.92, 15.14], [-1.96, 4.49, 15.14], [-4.51, 0.94, 15.14], [-2.54, 3.62, 16.71], [-0.0, 1.82, 16.71], [-4.43, 3.58, 16.71], [-1.89, 1.85, 16.71], [-0.0, 4.52, 18.28], [-2.55, 0.92, 18.28], [-1.96, 4.49, 18.28], [-4.51, 0.94, 18.28], [-2.55, 3.61, 19.87], [-0.01, 1.81, 19.86], [-4.43, 3.59, 19.84], [-1.89, 1.84, 19.88], [-0.02, 4.53, 21.4], [-2.57, 0.9, 21.47], [-1.96, 4.47, 21.49], [-4.51, 0.93, 21.35], [-2.57, 3.56, 23.07], [-15.24, 1.86, 23.02], [-4.43, 3.52, 22.96], [-1.85, 1.8, 23.1], [-15.21, 4.67, 24.42], [-2.73, 0.8, 24.58], [-1.81, 4.45, 24.67], [-4.55, 0.74, 24.28], [-12.81, 3.44, 7.5], [-10.27, 1.99, 7.5], [-14.57, 3.59, 7.29], [-12.03, 1.84, 7.29], [-10.17, 4.53, 8.81], [-12.71, 0.9, 8.81], [-12.12, 4.5, 8.86], [-14.67, 0.94, 8.86], [-12.72, 3.61, 10.45], [-10.17, 1.82, 10.45], [-14.61, 3.59, 10.42], [-12.07, 1.84, 10.42], [-10.17, 4.52, 12.0], [-12.72, 0.91, 12.0], [-12.13, 4.49, 12.0], [-14.68, 0.94, 12.0], [-12.72, 3.62, 13.57], [-10.18, 1.82, 13.57], [-14.61, 3.58, 13.57], [-12.06, 1.85, 13.57], [-10.18, 4.52, 15.14], [-12.72, 0.92, 15.14], [-12.14, 4.49, 15.14], [-14.68, 0.94, 15.14], [-12.72, 3.62, 16.71], [-10.18, 1.82, 16.71], [-14.61, 3.58, 16.71], [-12.06, 1.85, 16.71], [-10.18, 4.52, 18.28], [-12.72, 0.92, 18.28], [-12.14, 4.49, 18.28], [-14.68, 0.94, 18.28], [-12.72, 3.61, 19.84], [-10.17, 1.82, 19.84], [-14.61, 3.59, 19.86], [-12.07, 1.84, 19.85], [-10.18, 4.54, 21.39], [-12.72, 0.89, 21.4], [-12.14, 4.48, 21.4], [-14.68, 0.95, 21.46], [-12.66, 3.57, 22.96], [-10.16, 1.85, 22.94], [-14.56, 3.61, 23.0], [-12.05, 1.8, 22.96], [-10.05, 4.45, 24.64], [-12.52, 0.8, 24.55], [-12.09, 4.37, 24.53], [-14.48, 1.01, 24.63], [-4.85, 2.86, 42.45], [-6.76, 1.67, 43.18], [-6.76, 0.62, 40.96], [-4.85, 4.61, 40.8], [-4.85, 3.29, 38.76], [-6.76, 1.85, 38.82], [-6.75, 0.6, 36.73], [-4.85, 4.6, 36.73], [-4.85, 3.32, 34.67], [-6.75, 1.89, 34.67], [-6.75, 0.6, 32.61], [-4.85, 4.6, 32.61], [-4.87, 3.32, 30.58], [-6.77, 1.9, 30.61], [-6.81, 0.53, 28.64], [-4.88, 4.53, 28.52], [-4.87, 3.03, 26.52], [-6.97, 1.87, 26.67], [-8.67, 2.86, 42.45], [-10.57, 1.67, 43.18], [-10.57, 0.62, 40.96], [-8.66, 4.61, 40.8], [-8.66, 3.29, 38.76], [-10.57, 1.85, 38.82], [-10.57, 0.6, 36.73], [-8.66, 4.6, 36.73], [-8.66, 3.32, 34.67], [-10.57, 1.89, 34.67], [-10.57, 0.6, 32.61], [-8.66, 4.6, 32.61], [-8.69, 3.31, 30.54], [-10.61, 1.88, 30.48], [-10.5, 0.58, 28.38], [-8.68, 4.52, 28.44], [-8.17, 3.85, 26.07], [-10.76, 1.57, 26.08], [-12.48, 2.86, 42.45], [-14.39, 1.67, 43.18], [-14.39, 0.62, 40.96], [-12.48, 4.61, 40.8], [-12.48, 3.29, 38.76], [-14.39, 1.85, 38.82], [-14.39, 0.6, 36.73], [-12.48, 4.6, 36.73], [-12.48, 3.32, 34.67], [-14.39, 1.89, 34.67], [-14.39, 0.6, 32.61], [-12.48, 4.6, 32.61], [-12.47, 3.39, 30.47], [-14.34, 1.88, 30.5], [-14.4, 0.76, 28.34], [-12.5, 4.67, 28.3], [-12.3, 3.49, 26.14], [-14.56, 2.25, 26.19], [-1.03, 2.86, 42.45], [-2.94, 1.67, 43.18], [-2.94, 0.62, 40.96], [-1.03, 4.61, 40.8], [-1.03, 3.29, 38.76], [-2.94, 1.85, 38.82], [-2.94, 0.6, 36.73], [-1.03, 4.6, 36.73], [-1.03, 3.32, 34.67], [-2.94, 1.89, 34.67], [-2.94, 0.6, 32.61], [-1.03, 4.6, 32.61], [-0.98, 3.32, 30.53], [-2.92, 1.93, 30.62], [-2.94, 0.46, 28.74], [-0.93, 4.61, 28.44], [-1.56, 3.59, 26.32], [-2.87, 1.75, 26.77]], "largest_force_eV_per_A": 0.017}, "run_times": ["structure search with the learned potential PET-MAD and D3 (216 atoms): 909 s on 16 vCPUs (AMD EPYC).", "r²SCAN+rVV10 potentials and edges of a bulk crystal in our DFT code, 2 runs (2 to 8 atoms): 4 to 5 s each on 16 vCPUs (AMD EPYC).", "HSE06 band edges of a bulk crystal in our DFT code, 2 runs (2 to 8 atoms): 6 to 7 s each on 16 vCPUs (AMD EPYC).", "r²SCAN+rVV10 relaxation of a slab in our DFT code, 5 runs (72 to 216 atoms): 66 to 992 s each on 16 vCPUs (AMD EPYC, Intel Xeon).", "r²SCAN+rVV10 single point of a slab in our DFT code, 5 runs (72 to 216 atoms): 29 to 195 s each on 16 vCPUs (AMD EPYC, Intel Xeon)."]}